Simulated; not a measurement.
{"formula": "Cm3SbO7", "space_group": "Cmcm", "property": "effective masses", "method": {"name": "r²SCAN without spin–orbit coupling or phonons, as the bare bands' conductivity masses, averaged over each edge's carriers at 300 K", "program": "The DFT code and BoltzTraP2 26.3.1"}, "notes": ["A carrier's mass is the harmonic mean over directions.", "The distance to the next band is the least at one k-point, among the states within 0.1 eV of the edge.", "The moments are held in their order, which a real crystal may have lost at 300 K. Another order, even of nearly the same energy, can halve or double a heavy mass.", "In reality an actinide's 5f bands are much changed by spin–orbit coupling and by correlation, which are left out, so the figures for any edge that is made of them are only a rough guide.", "Coordinates of k are in the reciprocal axes of the conventional cell.", "The remaining notes are on the crystal's structure and ground state.", "Nearly all the compounds of Cm from which the hull is built are copies of like elements' compounds, so a missing competing phase is likelier than usual.", "The gap in r²SCAN is typically 20 to 30% too narrow, by our tests.", "With spin–orbit coupling a gap in r²SCAN is usually too narrow, so it needn't be nearer the real one than the gap without.", "r²SCAN can choose the wrong magnetic order, or give one to a crystal that really has none."], "caution": "Some of these results are doubtful; see the notes after them.", "values": {"electron_mass_mₑ": 0.45, "electron_masses_by_direction_mₑ": {"along b": 0.44, "along c": 0.46, "along a": 0.46}, "electron_density_of_states_mass_mₑ": 0.44, "effective_density_of_conduction_states_at_300_K_per_cm3": 7.3e+18, "conduction_bottom_at": "Γ", "distance_to_the_next_conduction_band_of_its_spin_eV": 1.2, "hole_mass_mₑ": 9.2, "hole_masses_by_direction_mₑ": {"along a": 5.5, "along b": 10, "along c": 21}, "hole_density_of_states_mass_mₑ": 11, "effective_density_of_valence_states_at_300_K_per_cm3": 9e+20, "valence_top_at": "zone-boundary point k = (0, 1, 0.5)", "distance_to_the_next_valence_band_of_its_spin_eV": 0.01}, "structure": {"cell": {"a": 7.61, "b": 10.816, "c": 7.656}, "sites": [["Cm", "4a", 0, 0, 0], ["Cm", "8g", 0.234, 0.2665, 0.25], ["Sb", "4b", 0, 0.5, 0], ["O", "4c", 0, 0.135, 0.25], ["O", "4c", 0, 0.4376, 0.25], ["O", "4c", 0, 0.8701, 0.25], ["O", "16h", 0.1914, 0.3778, 0.5298]], "relaxed_in": "r²SCAN", "starting_structure": "a guess, made by putting other elements into another crystal's structure, with its cell estimated from like compounds, by learned potentials and a fit to DFT's volumes"}, "ground_state": {"method": "r²SCAN", "program": "dft", "energy_above_hull_meV_per_atom": 0, "magnetic_order": "antiferromagnetic"}, "notes_on_the_results": {"notes": ["The remaining notes are on the crystal's structure and ground state.", "The crystal's relaxation began in space group C222_1 with 22 atoms in the primitive cell, and ended within 0.03 Å of the higher symmetry of space group Cmcm."], "on_the_method": {"known_error": "We have no test on magnets or on bands as narrow as its holes', whose masses depend strongly on the functional, and whose real carriers often hop as small polarons."}}, "run_times": {"this_property": ["r²SCAN single point with band energies, 6 runs (22 atoms, 128 k-points, spin-polarised): from 3.1 min (bands at 5 k-points) to 8.7 min (bands at 320 k-points) on 16 vCPUs (Intel Xeon), summing to 34 min.", "BoltzTraP2, band interpolation and Boltzmann transport (22 atoms, 12 bands, 468 irreducible k-points): 29 s on 4 vCPUs (Intel Xeon).", "Together these used 9.2 vCPU-hours."]}}